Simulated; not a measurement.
{"formula": "Ta3CSb", "space_group": "Cmcm", "property": "plasma frequency and Fermi velocity", "method": {"name": "r²SCAN", "program": "The DFT code and BoltzTraP2 26.3.1", "known_error": "In our tests on 28 metals, its plasma frequencies missed the measured ones by 13% in the median and were mostly too high, most of all in the magnets Fe and FeSn, at 1.7 and 2.6 times the measured."}, "notes": ["BoltzTraP2 interpolated the bands from 551 irreducible k-points. The sums over the Fermi surface are at 300 K, without spin–orbit coupling. The plasma frequency is Drude's, unscreened. All electrons are taken to have one mean free path λ, which isn't calculated. Correlations that make electrons heavier are left out."], "values": {"plasma_frequency_eV": 3.69, "rms_fermi_velocity_1e5_m_per_s": 4.55, "resistivity_times_mean_free_path_1e-16_ohm_m2": 17.2, "lowest_plasma_frequency_eV": 3.03, "highest_plasma_frequency_eV": 4.11, "resistivity_times_mean_free_path_along_best_axis_1e-16_ohm_m2": 14.4, "resistivity_times_mean_free_path_along_worst_axis_1e-16_ohm_m2": 25.0}, "structure": {"cell": {"a": 3.38, "b": 11.515, "c": 8.327}, "sites": [["Ta", "4c", 0, 0.0368, 0.25], ["Ta", "8f", 0, 0.3811, 0.0523], ["C", "4a", 0, 0, 0], ["Sb", "4c", 0, 0.7374, 0.25]], "relaxed_in": "r²SCAN", "starting_structure": "a guess, made by putting other elements into a structure that a learned potential had relaxed, and scaling its cell"}, "ground_state": {"method": "r²SCAN", "program": "dft", "energy_above_hull_meV_per_atom": 192, "magnetic_order": "none"}, "notes_on_the_results": {"notes": ["The plasma frequency is 4.11 eV along a, 3.86 along c and 3.03 along b, with a root mean square of 3.69. On their own k-mesh, these sums have 0.41 states per eV and atom at the Fermi level.", "The resistivity times λ is 14.4 × 10⁻¹⁶ Ω m² along a, 15.4 along c and 25.0 along b, with a harmonic mean of 17.2."]}, "run_times": {"this_property": ["r²SCAN single point with band energies, 5 runs (10 atoms, 288 k-points): from 9 s (bands at 88 k-points) to 18 s (bands at 320 k-points) on 16 vCPUs (AMD EPYC), summing to 70 s.", "BoltzTraP2, band interpolation and Boltzmann transport, 3 runs (10 atoms, 6 bands): from 3 s (88 irreducible k-points) to 7 s (551 irreducible k-points) on 4 vCPUs (Intel Xeon), summing to 14 s.", "Together these used 20 vCPU-minutes."]}}